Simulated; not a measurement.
{"material": "F-43m InSb(100) on P2₁/c HfO₂(11-1)", "family": "junctions of semiconductors and insulators", "design": {"substrate": "HfO2", "film": "InSb", "fit": 1}, "method": "One abrupt interface between two stoichiometric slabs in vacuum, at 0 K, with the film strained to the substrate. Indices are on the axes of each space group's standard setting. Each crystal was relaxed beforehand in r²SCAN+rVV10 in VASP. The learned potential PET-MAD ranked its faces and endings, and with D3 chose the arrangement, and but for magnetic metals and some other magnets set the film's thinning and inner displacements and each slab's far face, which DFT holds as they are. r²SCAN+rVV10 in our DFT code (PAW, 480 eV, dipole correction) relaxed up to 6 Å on each side of the interface, and the same atoms of each slab alone, for up to three pairs of endings. The values are those of the pair with the highest work of separation less the cost of its two cuts, which is the potential's less what the bare slabs gain in DFT. Band edges are those of the unstrained bulk crystals in HSE06, plus any spin–orbit shift from r²SCAN in VASP, lined up by the atoms' potentials in each slab's middle, and followed to the interface along any field there.", "check_against_measurements": {"summary": "The valence offsets were compared with published measurements on 103 pairs, whatever face was measured, and the conduction offsets on 40, many of them derived from measured gaps. They were 0.91 and 0.93 eV off (root mean square). Half of the valence offsets were within 0.38 eV, but 19 missed by over 1 eV, and the worst by 3.9 eV. Sorted afterwards, those with a face that is said to be made neutral by a partly filled plane, or with a warning of a field, did no better than predicting no change, and those with a gap of over 6 eV were about 1.2 eV off. The work and the dipole are unchecked. About a fifth of the library was added after this comparison: most of its magnets, ordered alloys and semimetals, every crystal of over 24 atoms, and those with Pr, Nd or a noble gas.", "properties": {"valence offset": {"bar": "missed, with a mean error in a change of 0.92 eV, against a bar of 0.35 and 1.76 for predicting no change", "least_change_taken_as_resolved": "0.95 eV"}, "conduction offset": {"bar": "missed, with a mean error in a change of 0.70 eV, against a bar of 0.35 and 1.42 for predicting no change", "least_change_taken_as_resolved": "0.95 eV"}}}, "known_limit": "Our DFT code often warns that a k-mesh, which is shifted off Γ, lacks the crystal's symmetry. For 107 bulk crystals with that warning, the HSE06 gaps were within 0.1 eV of VASP's. Its effect on the slabs is untested.", "warnings": ["Nothing tests how far the two crystals would react in time, or whether this interface could be grown. Other faces, endings or oxygen contents can give very different values."], "caution": "Some of these results are doubtful; see the notes after them.", "substrate": {"formula": "HfO2", "space_group": "P2_1/c", "lattice_lengths_A": [5.093, 5.17, 5.267], "face": "(11-1)", "cells_in_the_ending": 1, "outer_planes_before_relaxing": "O, O₂ at 0.5 Å, Hf₂O at 1.0 Å, Hf₂O at 1.4 Å", "on_the_relaxed_bare_face": "each element's outermost atom lies at a depth of 0.0 Å for O and 0.9 Å for Hf", "hse06_gap_eV": 5.67, "r2scan_rvv10_gap_without_spin_orbit_coupling_eV": 4.57, "spin_orbit_coupling_included": true, "bare_ionisation_energy_eV": 7.94, "bare_electron_affinity_eV": 2.28}, "film": {"formula": "InSb", "space_group": "F-43m", "lattice_lengths_A": [6.528, 6.528, 6.528], "face": "(100)", "cells_in_the_ending": 2, "outer_planes_before_relaxing": "In, Sb₂ at 1.6 Å", "on_the_relaxed_bare_face": "each element's outermost atom lies at a depth of 0.0 Å for In and 0.1 Å for Sb", "note": "The lattice lengths are the unstrained crystal's, and the bare levels the strained film's.", "hse06_gap_eV": 0.09, "r2scan_rvv10_gap_without_spin_orbit_coupling_eV": 0.09, "spin_orbit_coupling_included": true, "bare_ionisation_energy_eV": 4.38, "bare_electron_affinity_eV": 4.29}, "fit": "4 cells of InSb(100) on 2 of HfO₂(11-1), with [010] along [101], in 87.2 Å² and 200 atoms; the film is strained by +3.0% and −0.6% in the plane and −1.2% along its normal", "values": {"valence_offset_eV": 4.05, "conduction_offset_eV": -1.53, "work_of_separation_J_per_m2": 0.54, "shortest_distance_across_A": 2.26, "interface_dipole_eV": 0.49, "alignment": "straddling (type I), with the lower conduction edge in InSb and the higher valence edge in InSb"}, "standard_errors": {}, "definitions": {"valence_offset_eV": "The film's valence edge less the substrate's.", "conduction_offset_eV": "The film's conduction edge less the substrate's.", "work_of_separation_J_per_m2": "The energy to part the interface into two relaxed slabs, with the film still strained.", "shortest_distance_across_A": "The shortest distance between an atom of the substrate and one of the film.", "interface_dipole_eV": "How far joining raises the film's levels against the substrate's, from where a common vacuum level puts them."}, "search": ["the learned potential PET-MAD, with D3's dispersion, relaxed 32 placings of 2 pairs of endings, and has a work of separation of 0.57 J/m² for this one", "HfO₂ ends, before relaxing and in one cell of its face, in O, O₂ at 0.5 Å, Hf₂O at 1.0 Å, Hf₂O at 1.4 Å", "InSb(100) is made neutral by a partly filled outer plane, and ends, before relaxing and in 2 cells of its face, in In, Sb₂ at 1.6 Å"], "other_endings": ["in the same DFT with InSb ending in Sb, In₂ at 1.6 Å, which ranks 0.25 J/m² behind: valence offset +3.46 eV, conduction offset −2.11 eV, dipole +0.12 eV and work of separation 0.57 J/m², with a bare ionisation energy of 4.60 eV for InSb and In–O nearest across (its joined cell's furthest atom, of Sb, moved 1.90 Å; less sure, for a rearranged joined cell and a rearranged bare slab)"], "bonding": "shortest distance across 2.26 Å (In–O, the film's atom first); contacts within 1.17 times their covalent radii and 0.7 Å of both atoms' shortest: In–O 3.4 per nm² at 2.26–2.35 Å, Sb–Hf 3.4 per nm² at 3.25–3.63 Å", "structure": {"cell_A": [[6.701, 0.0, 0.0], [-0.268, 13.012, 0.0], [0.0, 0.0, 53.76]], "symbols": "O O O Hf O Hf Hf O Hf O O O O O O Hf O Hf Hf O Hf O O O O O O Hf O Hf Hf O Hf O O O O O O Hf O Hf Hf O Hf O O O O O O Hf O Hf Hf O Hf O O O O O O Hf O Hf Hf O Hf O O O O O O Hf O Hf Hf O Hf O O O O O O Hf O Hf Hf O Hf O O O O O O Hf O Hf Hf O Hf O O O O O O Hf O Hf Hf O Hf O O O O O O Hf O Hf Hf O Hf O O O O O O Hf O Hf Hf O Hf O O O In Sb Sb In In Sb Sb In In Sb Sb In In Sb Sb In In Sb Sb In In Sb Sb In In Sb Sb In In Sb Sb In In Sb Sb In In Sb Sb In In Sb Sb In In Sb Sb In In Sb Sb In In Sb Sb In", "substrate_atoms": 144, "positions_from_the_learned_potential_A": [[4.36, 2.14, 6.89], [1.39, 1.3, 7.34], [6.09, 4.48, 7.44], [6.1, 2.25, 7.79], [5.95, 0.16, 7.84], [4.46, 5.87, 8.06], [1.16, 5.16, 8.35], [3.08, 4.29, 8.0], [2.99, 2.24, 8.32], [3.2, 0.11, 8.85], [1.01, 3.19, 9.05], [4.91, 2.4, 9.38], [4.22, 6.13, 10.02], [1.46, 5.44, 10.41], [2.74, 2.02, 10.62], [6.17, 6.36, 10.95], [5.99, 4.32, 11.1], [1.23, 3.39, 11.19], [4.69, 2.76, 11.38], [6.63, 1.84, 11.49], [2.94, 6.34, 11.65], [3.19, 4.17, 11.95], [4.45, 0.74, 12.16], [4.88, 6.46, 12.53], [1.02, 3.81, 13.2], [4.93, 3.02, 13.57], [2.71, 6.12, 13.78], [2.96, 3.93, 14.09], [2.76, 1.91, 14.23], [4.7, 1.02, 14.35], [1.47, 0.35, 14.52], [-0.08, 5.97, 14.64], [6.43, 3.94, 14.78], [-0.03, 1.76, 15.09], [4.45, 4.85, 15.3], [1.66, 4.06, 15.67], [4.5, 1.42, 16.34], [1.71, 0.63, 16.71], [6.19, 3.72, 16.92], [6.44, 1.54, 17.23], [2.76, 6.02, 17.37], [4.7, 5.13, 17.49], [1.47, 4.46, 17.66], [3.4, 3.57, 17.78], [3.21, 1.55, 17.92], [-0.03, 5.87, 18.23], [1.23, 2.46, 18.44], [5.15, 1.66, 18.81], [4.5, 5.53, 19.48], [1.7, 4.74, 19.87], [2.97, 1.31, 20.06], [6.43, 5.65, 20.36], [6.23, 3.63, 20.56], [1.47, 2.72, 20.59], [4.93, 2.07, 20.8], [0.15, 1.16, 20.88], [3.22, 5.63, 21.06], [3.43, 3.45, 21.38], [4.69, 0.04, 21.63], [5.15, 5.86, 21.99], [1.27, 3.01, 22.6], [5.12, 2.24, 22.94], [2.95, 5.33, 23.16], [3.18, 3.21, 23.6], [3.08, 1.18, 24.04], [4.99, 0.27, 23.71], [4.93, 6.1, 23.98], [0.22, 5.29, 24.04], [-0.02, 3.22, 24.08], [0.13, 1.04, 24.47], [4.76, 4.11, 24.6], [1.74, 3.42, 25.09], [0.87, 8.64, 6.89], [4.61, 7.81, 7.34], [2.6, 10.99, 7.44], [2.61, 8.76, 7.79], [2.46, 6.66, 7.84], [0.97, 12.38, 8.06], [4.37, 11.67, 8.35], [6.29, 10.79, 8.0], [6.2, 8.75, 8.32], [6.42, 6.61, 8.85], [4.22, 9.7, 9.05], [1.43, 8.91, 9.38], [0.74, 12.64, 10.02], [4.67, 11.94, 10.41], [5.95, 8.53, 10.62], [2.68, 12.87, 10.95], [2.51, 10.83, 11.1], [4.45, 9.9, 11.19], [1.2, 9.27, 11.38], [3.14, 8.35, 11.49], [6.16, 12.84, 11.65], [6.41, 10.67, 11.95], [0.97, 7.25, 12.16], [1.39, 12.96, 12.53], [4.24, 10.32, 13.2], [1.45, 9.53, 13.57], [5.93, 12.62, 13.78], [6.17, 10.44, 14.09], [5.98, 8.41, 14.23], [1.21, 7.53, 14.35], [4.68, 6.86, 14.52], [3.14, 12.47, 14.64], [2.94, 10.45, 14.78], [3.19, 8.26, 15.09], [0.97, 11.36, 15.3], [4.88, 10.57, 15.67], [1.02, 7.92, 16.34], [4.93, 7.13, 16.71], [2.71, 10.23, 16.92], [2.96, 8.04, 17.23], [5.98, 12.52, 17.37], [1.21, 11.63, 17.49], [4.68, 10.96, 17.66], [-0.08, 10.08, 17.78], [6.43, 8.05, 17.92], [3.19, 12.37, 18.23], [4.45, 8.96, 18.44], [1.66, 8.17, 18.81], [1.02, 12.03, 19.48], [4.91, 11.25, 19.87], [6.19, 7.82, 20.07], [2.95, 12.15, 20.35], [2.76, 10.14, 20.56], [4.69, 9.22, 20.64], [1.47, 8.58, 20.79], [3.38, 7.67, 20.9], [6.41, 12.15, 21.05], [-0.05, 9.96, 21.37], [1.23, 6.58, 21.61], [1.66, 12.38, 21.98], [4.5, 9.52, 22.69], [1.7, 8.85, 23.01], [6.16, 11.86, 23.15], [6.45, 9.7, 23.53], [6.34, 7.68, 23.96], [1.53, 6.82, 23.64], [1.42, 12.65, 23.93], [3.4, 11.75, 24.16], [3.32, 9.67, 24.34], [3.37, 7.47, 24.47], [1.17, 10.73, 24.73], [5.19, 9.83, 25.18], [0.79, 0.88, 46.85], [5.45, 5.48, 46.87], [2.69, 2.78, 46.86], [3.99, 7.37, 45.21], [0.71, 4.12, 45.2], [2.34, 5.76, 43.55], [5.78, 2.48, 43.55], [0.78, 0.87, 41.98], [4.06, 4.12, 41.98], [5.7, 5.75, 40.34], [2.42, 2.49, 40.34], [3.99, 7.37, 38.75], [0.71, 4.12, 38.75], [2.35, 5.75, 37.12], [5.77, 2.49, 37.12], [0.64, 7.37, 35.53], [4.06, 4.12, 35.53], [5.7, 5.75, 33.9], [2.42, 2.49, 33.9], [3.99, 7.37, 32.31], [0.71, 4.12, 32.31], [2.36, 5.74, 30.68], [5.81, 2.49, 30.76], [0.61, 7.35, 29.06], [4.16, 4.12, 29.12], [5.74, 5.72, 27.32], [2.92, 1.92, 27.81], [1.21, 3.93, 27.14], [0.65, 7.38, 46.85], [5.31, 11.99, 46.87], [2.55, 9.29, 46.86], [4.13, 0.87, 45.21], [0.57, 10.63, 45.2], [2.21, 12.27, 43.55], [5.64, 8.99, 43.55], [0.64, 7.37, 41.98], [3.92, 10.63, 41.98], [5.57, 12.25, 40.34], [2.28, 9.0, 40.34], [4.13, 0.87, 38.75], [0.57, 10.63, 38.75], [2.22, 12.25, 37.12], [5.63, 9.0, 37.12], [0.78, 0.87, 35.53], [3.92, 10.63, 35.53], [5.57, 12.25, 33.9], [2.28, 9.0, 33.9], [4.13, 0.87, 32.31], [0.57, 10.63, 32.31], [2.2, 12.23, 30.73], [5.58, 9.04, 30.63], [0.7, 0.78, 29.15], [3.82, 10.69, 28.98], [5.21, 12.66, 27.4], [2.26, 8.93, 27.36], [0.01, 10.45, 26.71]], "relaxed_positions_A": [[4.36, 2.14, 6.89], [1.39, 1.3, 7.34], [6.09, 4.48, 7.44], [6.1, 2.25, 7.79], [5.95, 0.16, 7.84], [4.46, 5.87, 8.06], [1.16, 5.16, 8.35], [3.08, 4.29, 8.0], [2.99, 2.24, 8.32], [3.2, 0.11, 8.85], [1.01, 3.19, 9.05], [4.91, 2.4, 9.38], [4.22, 6.13, 10.02], [1.46, 5.44, 10.41], [2.74, 2.02, 10.62], [6.17, 6.36, 10.95], [5.99, 4.32, 11.1], [1.23, 3.39, 11.19], [4.69, 2.76, 11.38], [6.63, 1.84, 11.49], [2.94, 6.34, 11.65], [3.19, 4.17, 11.95], [4.45, 0.74, 12.16], [4.88, 6.46, 12.53], [1.02, 3.81, 13.2], [4.93, 3.02, 13.57], [2.71, 6.12, 13.78], [2.96, 3.93, 14.09], [2.76, 1.91, 14.23], [4.7, 1.02, 14.35], [1.47, 0.35, 14.52], [-0.08, 5.97, 14.64], [6.43, 3.94, 14.78], [-0.03, 1.76, 15.09], [4.45, 4.85, 15.3], [1.66, 4.06, 15.67], [4.5, 1.42, 16.34], [1.71, 0.63, 16.71], [6.19, 3.72, 16.92], [6.44, 1.54, 17.23], [2.76, 6.02, 17.37], [4.7, 5.13, 17.49], [1.47, 4.46, 17.66], [3.4, 3.57, 17.78], [3.21, 1.55, 17.92], [-0.03, 5.87, 18.23], [1.23, 2.46, 18.44], [5.15, 1.66, 18.81], [4.5, 5.53, 19.48], [1.7, 4.75, 19.86], [2.97, 1.31, 20.05], [6.43, 5.65, 20.37], [6.23, 3.63, 20.52], [1.48, 2.72, 20.6], [4.93, 2.07, 20.81], [0.17, 1.16, 20.87], [3.22, 5.64, 21.07], [3.43, 3.46, 21.37], [4.7, 0.03, 21.62], [5.15, 5.85, 21.97], [1.26, 3.06, 22.57], [5.14, 2.24, 22.93], [2.96, 5.35, 23.15], [3.18, 3.22, 23.6], [3.08, 1.19, 23.96], [5.0, 0.28, 23.76], [4.94, 6.11, 23.99], [0.23, 5.3, 24.01], [-0.01, 3.23, 24.09], [0.16, 1.06, 24.45], [4.77, 4.11, 24.57], [1.76, 3.44, 25.05], [0.87, 8.64, 6.89], [4.61, 7.81, 7.34], [2.6, 10.99, 7.44], [2.61, 8.76, 7.79], [2.46, 6.66, 7.84], [0.97, 12.38, 8.06], [4.37, 11.67, 8.35], [6.29, 10.79, 8.0], [6.2, 8.75, 8.32], [6.42, 6.61, 8.85], [4.22, 9.7, 9.05], [1.43, 8.91, 9.38], [0.74, 12.64, 10.02], [4.67, 11.94, 10.41], [5.95, 8.53, 10.62], [2.68, 12.87, 10.95], [2.51, 10.83, 11.1], [4.45, 9.9, 11.19], [1.2, 9.27, 11.38], [3.14, 8.35, 11.49], [6.16, 12.84, 11.65], [6.41, 10.67, 11.95], [0.97, 7.25, 12.16], [1.39, 12.96, 12.53], [4.24, 10.32, 13.2], [1.45, 9.53, 13.57], [5.93, 12.62, 13.78], [6.17, 10.44, 14.09], [5.98, 8.41, 14.23], [1.21, 7.53, 14.35], [4.68, 6.86, 14.52], [3.14, 12.47, 14.64], [2.94, 10.45, 14.78], [3.19, 8.26, 15.09], [0.97, 11.36, 15.3], [4.88, 10.57, 15.67], [1.02, 7.92, 16.34], [4.93, 7.13, 16.71], [2.71, 10.23, 16.92], [2.96, 8.04, 17.23], [5.98, 12.52, 17.37], [1.21, 11.63, 17.49], [4.68, 10.96, 17.66], [-0.08, 10.08, 17.78], [6.43, 8.05, 17.92], [3.19, 12.37, 18.23], [4.45, 8.96, 18.44], [1.66, 8.17, 18.81], [1.02, 12.03, 19.48], [4.92, 11.25, 19.85], [6.19, 7.83, 20.06], [2.95, 12.16, 20.36], [2.76, 10.14, 20.53], [4.69, 9.23, 20.66], [1.47, 8.59, 20.8], [3.39, 7.68, 20.9], [6.41, 12.16, 21.05], [-0.05, 9.97, 21.37], [1.24, 6.58, 21.6], [1.66, 12.37, 21.97], [4.49, 9.56, 22.67], [1.7, 8.86, 22.99], [6.17, 11.89, 23.15], [6.43, 9.71, 23.55], [6.33, 7.69, 23.91], [1.54, 6.83, 23.65], [1.43, 12.66, 23.92], [3.4, 11.77, 24.13], [3.31, 9.69, 24.35], [3.39, 7.49, 24.42], [1.19, 10.74, 24.71], [5.18, 9.83, 25.16], [0.8, 0.87, 46.86], [5.47, 5.47, 46.88], [2.71, 2.77, 46.87], [4.01, 7.36, 45.22], [0.72, 4.11, 45.22], [2.36, 5.75, 43.56], [5.8, 2.47, 43.56], [0.79, 0.86, 41.99], [4.08, 4.11, 41.99], [5.72, 5.74, 40.36], [2.43, 2.48, 40.36], [4.01, 7.36, 38.76], [0.73, 4.11, 38.76], [2.37, 5.74, 37.13], [5.78, 2.48, 37.13], [0.66, 7.36, 35.54], [4.08, 4.11, 35.54], [5.72, 5.74, 33.91], [2.43, 2.48, 33.91], [4.01, 7.36, 32.32], [0.73, 4.11, 32.32], [2.37, 5.74, 30.67], [5.83, 2.48, 30.75], [0.6, 7.34, 29.09], [4.18, 4.1, 29.16], [5.7, 5.75, 27.3], [2.94, 1.99, 27.71], [1.19, 3.99, 27.17], [0.67, 7.37, 46.86], [5.33, 11.98, 46.88], [2.57, 9.28, 46.87], [4.15, 0.86, 45.22], [0.59, 10.62, 45.22], [2.23, 12.26, 43.56], [5.66, 8.98, 43.56], [0.66, 7.36, 41.99], [3.94, 10.62, 41.99], [5.58, 12.24, 40.36], [2.3, 8.99, 40.36], [4.14, 0.86, 38.76], [0.59, 10.62, 38.76], [2.23, 12.24, 37.13], [5.65, 8.99, 37.13], [0.79, 0.86, 35.54], [3.94, 10.62, 35.54], [5.58, 12.24, 33.91], [2.3, 8.99, 33.91], [4.14, 0.86, 32.32], [0.59, 10.62, 32.32], [2.2, 12.22, 30.71], [5.58, 9.06, 30.61], [0.75, 0.82, 29.12], [3.82, 10.71, 28.95], [5.23, 12.68, 27.3], [2.27, 8.87, 27.32], [0.05, 10.46, 26.75]], "largest_force_eV_per_A": 0.044}, "notes_on_the_results": {"warnings": ["InSb's bare levels, and so the dipole, are those of its partly filled plane, and may be far from a real surface's. So may the line-up, where the crystals hardly bond.", "r²SCAN inverts InSb's bands, at least with spin–orbit coupling, so its shifts are those of its p and s levels at Γ, which were told apart once beforehand. Its edges are less sure for that.", "The joined cell has rearranged, moving an atom of In in InSb by 1.4 Å, and another search could end elsewhere.", "Alone, the slab of InSb has rearranged, moving an atom of In by 1.4 Å. Its bare levels are that slab's, and the work is measured against it."]}, "run_times": ["structure search with the learned potential PET-MAD and D3 (200 atoms): 546 s on 16 vCPUs (AMD EPYC).", "r²SCAN+rVV10 potentials and edges of a bulk crystal in our DFT code, 2 runs (2 to 12 atoms): 5 to 13 s each on 16 vCPUs (AMD EPYC).", "HSE06 band edges of a bulk crystal in our DFT code, 2 runs (2 to 12 atoms): 6 to 9 s each on 16 vCPUs (AMD EPYC).", "r²SCAN+rVV10 relaxation of a slab in our DFT code, 6 runs (56 to 200 atoms): 78 to 3,954 s each on 16 vCPUs (AMD EPYC, Intel Xeon).", "r²SCAN+rVV10 single point of a slab in our DFT code, 5 runs (56 to 200 atoms): 48 to 465 s each on 16 vCPUs (AMD EPYC, Intel Xeon)."]}